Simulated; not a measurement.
{"material": "Fm-3m Ni(100) on Fd-3m Ge(100)", "family": "metals on semiconductors and insulators", "design": {"substrate": "Ge", "film": "Ni", "fit": 1}, "method": "One abrupt interface between two stoichiometric slabs in vacuum, at 0 K, with the film strained to the substrate. Indices are on the axes of each space group's standard setting. Each crystal was relaxed beforehand in r²SCAN+rVV10 in VASP. The learned potential PET-MAD ranked its faces and endings, and with D3 chose the arrangement, and but for magnetic metals and some other magnets set the film's thinning and inner displacements and each slab's far face, which DFT holds as they are. r²SCAN+rVV10 in our DFT code (PAW, 480 eV, dipole correction) relaxed up to 6 Å on each side of the interface, and the same atoms of each slab alone, for up to three pairs of endings. The values are those of the pair with the highest work of separation less the cost of its two cuts, which is the potential's less what the bare slabs gain in DFT. Band edges are those of the unstrained bulk crystals in HSE06, plus any spin–orbit shift from r²SCAN in VASP, lined up by the atoms' potentials in each slab's middle, and followed to the interface along any field there.", "check_against_measurements": {"summary": "The barriers were compared with published measurements on 249 pairs, whatever face was measured and with a pair's two barriers related by its measured gap, and were 0.45 eV off for electrons and 0.53 for holes (root mean square), with the largest misses on wide gaps. Their differences between two substrates under one metal beat predicting none, though for electrons only narrowly without the gaps of over 5 eV, but those between two metals on one substrate didn't: they were 0.44 eV off against 0.38, though 70% of those measured at 0.2 eV or more had the right sign. The works were compared with those of 62 pairs, mostly from liquid drops on ceramics or glass and then raised by 28% (the median by which the solid metals' calculated surface energies exceed their liquids' measured surface tensions), and were 0.76 J/m² too high on average, most of all on nitrides, SiC and diamond, and their differences were worse than predicting none (1.04 against 0.54 J/m²). The dipole is unchecked. Where two metals' barriers were calculated to differ by 0.65 eV or more, the measured difference was typically a third of that, so a ranking of metals is the calculation's, and may not hold in real contacts. The 25 electron barriers that were calculated at 0.6 eV or less, with 1.5 eV or more for holes, were 0.5 eV too low on average. About a fifth of the library was added after this comparison: most of its magnets, ordered alloys and semimetals, every crystal of over 24 atoms, and those with Pr, Nd or a noble gas. Eleven electron barriers with those metals, seven of them Cr's, were then 0.77 eV off, or 0.43 without Cr on BN, which was 2.2 eV too low. Three more were stopped unfinished.", "properties": {"electron barrier": {"bar": "missed, with an error in a change of substrate of 0.63 eV, against a bar of 0.40 and 1.31 for predicting no change", "least_change_taken_as_resolved": "0.65 eV"}, "hole barrier": {"bar": "missed, with an error in a change of substrate of 0.80 eV, against a bar of 0.40 and 1.71 for predicting no change", "least_change_taken_as_resolved": "0.8 eV"}}, "failed": {"a barrier's change between two metals on one substrate": "an error of 0.44 eV, against a bar of 0.40 and 0.38 for predicting no change", "work of separation": "an error in a change of 1.04 J/m², against a bar of 0.45 and 0.54 for predicting no change"}}, "known_limit": "Against measurements of liquid metals on crystals with a gap, this method's works of separation did worse than predicting no change. They are those of ideal, clean faces, and can be many times the measured ones, above all on diamond, SiC and nitrides. Our DFT code often warns that a k-mesh, which is shifted off Γ, lacks the crystal's symmetry. For 107 bulk crystals with that warning, the HSE06 gaps were within 0.1 eV of VASP's. Its effect on the slabs is untested.", "warnings": ["Nothing tests how far the two crystals would react in time, or whether this interface could be grown. Other faces, endings or oxygen contents can give very different values."], "caution": "Some of these results are doubtful; see the notes after them.", "substrate": {"formula": "Ge", "space_group": "Fd-3m", "lattice_lengths_A": [5.658, 5.658, 5.658], "face": "(100)", "cells_in_the_ending": 1, "outer_planes_before_relaxing": "Ge, Ge at 1.4 Å, Ge at 2.8 Å", "hse06_gap_eV": 0.67, "r2scan_rvv10_gap_without_spin_orbit_coupling_eV": 0.44, "spin_orbit_coupling_included": true, "bare_ionisation_energy_eV": 4.57, "bare_electron_affinity_eV": 3.9}, "film": {"formula": "Ni", "space_group": "Fm-3m", "lattice_lengths_A": [3.469, 3.469, 3.469], "face": "(100)", "cells_in_the_ending": 1, "outer_planes_before_relaxing": "Ni, Ni at 1.7 Å", "note": "The lattice lengths are the unstrained crystal's, and the bare levels the strained film's.", "bare_work_function_eV": 4.97}, "fit": "5 cells of Ni(100) on 2 of Ge(100), with [031] along [001], in 32.0 Å² and 71 atoms; the film is strained by +3.1% and +3.1% in the plane and −3.5% along its normal", "values": {"electron_barrier_eV": 0.66, "hole_barrier_eV": 0.01, "work_of_separation_J_per_m2": 2.94, "shortest_distance_across_A": 2.25, "interface_dipole_eV": 0.41}, "standard_errors": {"electron_barrier_eV": 0.2, "hole_barrier_eV": 0.2, "interface_dipole_eV": 0.2}, "definitions": {"electron_barrier_eV": "The substrate's conduction edge less the Fermi level.", "hole_barrier_eV": "The Fermi level less the substrate's valence edge.", "work_of_separation_J_per_m2": "The energy to part the interface into two relaxed slabs, with the film still strained.", "shortest_distance_across_A": "The shortest distance between an atom of the substrate and one of the film.", "interface_dipole_eV": "How far joining raises the film's levels against the substrate's, from where a common vacuum level puts them.", "standard_errors": "Rough allowances for tied endings, a field in a slab, charge in r²SCAN's bands or a semimetal's gap on the k-mesh. They aren't statistical, and leave out the method's own error."}, "search": ["the learned potential PET-MAD, with D3's dispersion, relaxed 32 placings, and has a work of separation of 3.37 J/m² for this one", "Ge ends, before relaxing and in one cell of its face, in Ge, Ge at 1.4 Å, Ge at 2.8 Å", "the far face of Ge, away from the interface, is capped with hydrogen, which the count of atoms includes", "in the search, ferromagnetic Ni kept its bulk's structure throughout"], "other_endings": [], "bonding": "shortest distance across 2.25 Å (Ni–Ge, the film's atom first); contacts within 1.17 times their covalent radii and 0.7 Å of both atoms' shortest: Ni–Ge 31.2 per nm² at 2.25–2.47 Å", "structure": {"cell_A": [[4.001, 4.001, 0.0], [-4.001, 4.001, 0.0], [0.0, 0.0, 48.0]], "symbols": "Ge Ge Ge Ge Ge Ge Ge Ge Ge Ge Ge Ge Ge Ge Ge Ge H H Ge Ge Ge Ge Ge Ge Ge Ge Ge Ge Ge Ge Ge Ge Ge Ge H H Ni Ni Ni Ni Ni Ni Ni Ni Ni Ni Ni Ni Ni Ni Ni Ni Ni Ni Ni Ni Ni Ni Ni Ni Ni Ni Ni Ni Ni Ni Ni Ni Ni Ni Ni", "substrate_atoms": 36, "positions_from_the_learned_potential_A": [[0.01, 2.01, 8.17], [0.0, 0.01, 9.55], [-2.0, 4.01, 10.96], [2.0, 2.0, 12.38], [-0.0, 2.0, 13.79], [-0.0, 4.0, 15.21], [2.0, 4.0, 16.62], [-2.0, 6.0, 18.04], [0.0, 2.0, 19.45], [0.0, 0.0, 20.87], [-2.0, 4.0, 22.28], [-2.0, 6.0, 23.7], [-0.0, 2.0, 25.14], [-3.71, 3.97, 26.58], [-2.0, 3.99, 28.66], [1.58, 2.65, 29.25], [1.19, 2.02, 7.23], [-1.19, 2.01, 7.23], [0.01, 6.01, 8.17], [0.0, 4.01, 9.55], [2.0, 4.01, 10.96], [-2.0, 2.0, 12.38], [-0.0, 6.0, 13.79], [-0.0, 8.0, 15.21], [-2.0, 4.0, 16.62], [-2.0, 2.0, 18.04], [0.0, 6.0, 19.45], [-0.0, 4.0, 20.87], [2.0, 4.0, 22.28], [2.0, 6.0, 23.7], [-0.0, 6.0, 25.11], [-0.3, 4.03, 26.57], [1.99, 3.99, 27.3], [2.38, 5.34, 29.25], [1.19, 6.02, 7.23], [-1.19, 6.01, 7.23], [-0.02, 1.99, 40.77], [-3.22, 4.39, 39.1], [-0.02, 1.99, 37.43], [-3.22, 4.39, 35.75], [-0.02, 1.99, 34.08], [-3.22, 4.39, 32.4], [-0.02, 1.99, 30.73], [-1.62, 5.19, 40.77], [-0.82, 3.59, 39.1], [-1.62, 5.19, 37.43], [-0.82, 3.59, 35.75], [-1.62, 5.19, 34.08], [-0.82, 3.59, 32.4], [-1.62, 5.19, 30.73], [3.18, 3.59, 40.77], [-0.02, 5.99, 39.1], [3.18, 3.59, 37.43], [-0.02, 5.99, 35.75], [3.18, 3.59, 34.08], [-0.02, 5.99, 32.4], [3.18, 3.59, 30.73], [-2.42, 2.79, 40.77], [2.38, 5.19, 39.1], [-2.42, 2.79, 37.43], [2.38, 5.19, 35.75], [-2.42, 2.79, 34.08], [2.38, 5.19, 32.4], [-2.42, 2.79, 30.73], [0.78, 4.39, 40.77], [1.58, 2.79, 39.1], [0.78, 4.39, 37.43], [1.58, 2.79, 35.75], [0.78, 4.39, 34.08], [1.58, 2.79, 32.4], [0.78, 4.39, 30.73]], "relaxed_positions_A": [[0.01, 2.01, 8.17], [0.0, 0.01, 9.55], [-2.0, 4.01, 10.96], [2.0, 2.0, 12.38], [0.0, 2.0, 13.79], [0.0, 4.0, 15.21], [2.0, 4.0, 16.62], [-2.0, 6.0, 18.04], [0.0, 2.0, 19.45], [0.0, 0.0, 20.87], [-2.0, 4.0, 22.28], [-2.0, 6.0, 23.7], [-0.0, 2.0, 25.13], [-3.73, 3.98, 26.56], [-2.01, 3.99, 28.53], [1.6, 2.62, 29.27], [1.19, 2.02, 7.23], [-1.19, 2.01, 7.23], [0.01, 6.01, 8.17], [0.0, 4.01, 9.55], [2.0, 4.01, 10.96], [-2.0, 2.0, 12.38], [0.0, 6.0, 13.79], [0.0, 8.0, 15.21], [-2.0, 4.0, 16.62], [-2.0, 2.0, 18.04], [0.0, 6.0, 19.45], [0.0, 4.0, 20.87], [2.0, 4.0, 22.28], [2.0, 6.0, 23.7], [-0.0, 6.0, 25.1], [-0.28, 4.02, 26.55], [1.99, 3.99, 27.34], [2.37, 5.36, 29.27], [1.19, 6.02, 7.23], [-1.19, 6.01, 7.23], [-0.02, 1.99, 40.76], [-3.22, 4.39, 39.09], [-0.02, 1.99, 37.41], [-3.22, 4.39, 35.74], [-0.02, 1.99, 34.07], [-3.21, 4.39, 32.43], [-0.02, 1.99, 30.76], [-1.62, 5.19, 40.76], [-0.82, 3.59, 39.09], [-1.62, 5.19, 37.41], [-0.82, 3.59, 35.74], [-1.62, 5.2, 34.08], [-0.83, 3.6, 32.43], [-1.54, 5.1, 30.69], [3.18, 3.59, 40.76], [-0.02, 5.99, 39.09], [3.18, 3.59, 37.41], [-0.02, 5.99, 35.74], [3.18, 3.6, 34.07], [-0.02, 5.99, 32.41], [3.19, 3.6, 30.77], [-2.42, 2.79, 40.76], [2.38, 5.19, 39.09], [-2.42, 2.79, 37.41], [2.38, 5.19, 35.74], [-2.43, 2.78, 34.08], [2.37, 5.21, 32.41], [-2.5, 2.88, 30.69], [0.78, 4.39, 40.76], [1.58, 2.79, 39.09], [0.78, 4.39, 37.41], [1.58, 2.79, 35.74], [0.78, 4.38, 34.07], [1.59, 2.77, 32.41], [0.77, 4.39, 30.77]], "largest_force_eV_per_A": 0.035}, "notes_on_the_results": {"warnings": ["Alone, the slab of Ge has states deep in its gap, as a face that isn't fully reconstructed does. Its bare levels, the dipole and the work may therefore be far from a real surface's, and so may the line-up where the crystals hardly bond.", "The Fermi level has reached r²SCAN's own valence band, whose carriers hold it back, so the barriers are less sure. The edges are read just behind the relaxed atoms."]}, "run_times": ["structure search with the learned potential PET-MAD and D3 (71 atoms): 172 s on 16 vCPUs (AMD EPYC).", "r²SCAN+rVV10 potentials and edges of a bulk crystal in our DFT code (2 atoms): 3 s on 16 vCPUs (AMD EPYC).", "HSE06 band edges of a bulk crystal in our DFT code (2 atoms): 4 s on 16 vCPUs (AMD EPYC).", "r²SCAN+rVV10 relaxation of a slab in our DFT code, 3 runs (35 to 71 atoms): 35 to 498 s each on 16 vCPUs (AMD EPYC).", "r²SCAN+rVV10 single point of a slab in our DFT code (71 atoms): 306 s on 60 vCPUs (Intel Xeon).", "r²SCAN+rVV10 single point of a slab in our DFT code, 2 runs (35 to 36 atoms): 31 to 141 s each on 16 vCPUs (AMD EPYC)."]}